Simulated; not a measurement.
{"formula": "Y16Mg3Ir4Al", "space_group": "R3m", "property": "Bader charges", "method": {"name": "r²SCAN, with Bader's analysis of an all-electron density by linearised augmented plane waves (LAPW), on the structure that was relaxed by PAW", "program": "The DFT code, after a first analysis in the DFT code", "known_error": "LAPW is used since a first analysis by PAW showed a very flat density between the atoms. There a small change of the density can create, remove or multiply the electrons outside the atoms, and the DFT code warns that even a small error or strain can change an atom's charge by over 1 e. We give no figure for LAPW's own error, and these values are for one functional, one volume and one k-mesh, and for its default basis. A larger basis can still change or remove a faint maximum."}, "notes": ["Sites are numbered by element in the order of the structure's list, and are given only where an element's atoms differ by 0.05 e or more.", "A Bader charge is not an oxidation state: in a salt it's usually smaller, and in an alloy it also counts how the atoms share the space.", "Our own script averages the atoms' charges, and gives any maximum of the density on a bond between two like atoms of a non-metal or metalloid to those atoms.", "Electrons between the atoms, as in an electride, count as an atom's unless the density has a maximum there.", "The values leave out spin–orbit coupling."], "caution": "The crystal's structure or ground state is in some doubt; see the notes after the results.", "values": {"mean_charges_e": {"Y": 1.08, "Mg": -0.63, "Ir": -3.01, "Al": -3.05}, "charges_of_unlike_sites_e": {"Y1": 1.37, "Y2": 0.68, "Y3": 1.25, "Y4": 1.38, "Y5": 0.79, "Y6": 1.2}, "mean_basin_volumes_Å3": {"Y": 22.3, "Mg": 28.1, "Ir": 38.5, "Al": 48.6}, "electrons_outside_the_atoms_per_formula_unit": 0.32}, "structure": {"cell": {"a": 9.736, "c": 23.644}, "sites": [["Y", "3a", 0, 0, 0], ["Y", "9b", 0.1237, 0.8763, 0.6583], ["Y", "9b", 0.1281, 0.8719, 0.4079], ["Y", "9b", 0.2036, 0.7964, 0.7933], ["Y", "9b", 0.2077, 0.7923, 0.1982], ["Y", "9b", 0.2077, 0.7923, 0.9488], ["Mg", "9b", 0.2297, 0.7703, 0.5356], ["Ir", "3a", 0, 0, 0.2038], ["Ir", "9b", 0.1464, 0.8536, 0.0591], ["Al", "3a", 0, 0, 0.7625]], "relaxed_in": "r²SCAN", "starting_structure": "a guess, made by putting other elements into another crystal's structure, and relaxing or resizing it with learned potentials"}, "ground_state": {"method": "r²SCAN", "program": "dft", "energy_above_hull_meV_per_atom": 0, "magnetic_order": "ferromagnetic", "kind_of_order_is_decided_in_this_method": false}, "notes_on_the_results": {"notes": ["The density has maxima away from the nuclei, whose 0.32 electrons per formula unit belong to no atom.", "Those maxima are faint: on the way to a nearby nucleus the density falls by at most 0.22%. The charges of a formula unit's atoms add up to the electrons outside the atoms, and so depend on them too.", "A run by PAW on the same build, with a cutoff of 700 eV, has 0.30 electrons per formula unit outside the atoms, and the same charges within 0.03 e.", "The LAPW run was spin-polarised, and its cell of 24 atoms ended with an absolute magnetisation of 2.56 μB, for the first analysis's 2.37. Its warning lost_moment compares with the moments that it began with.", "The remaining notes are on the crystal's structure and ground state.", "The magnetic order is undecided, since the lowest states are too close to rank with confidence. DFT often gives a metal weak moments that the real one lacks, so this one's may not be real."]}, "run_times": {"this_property": ["r²SCAN single point with Bader charges (24 atoms, 5×5×5 k-mesh, spin-polarised): 2.1 min on 16 vCPUs (AMD EPYC).", "r²SCAN all-electron LAPW single point with Bader charges (24 atoms, 5×5×5 k-mesh, spin-polarised): 49 min on 16 vCPUs (Intel Xeon).", "r²SCAN single point with Bader charges (24 atoms, 5×5×5 k-mesh, spin-polarised, 700 eV cutoff): 7.9 min on 4 vCPUs (Intel Xeon).", "Together these used 14 vCPU-hours."]}}